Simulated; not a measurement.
{"formula": "Mn3Rh5", "space_group": "Amm2", "property": "magnetocrystalline anisotropy and orbital moments", "method": {"name": "r²SCAN with spin–orbit coupling, in the projected form, by second variation, summed by tetrahedra", "program": "dft", "known_error": "On 20 ferromagnetic metals in our tests, given their measured structures and orders, it had the measured easy direction for 16 and the anisotropy constant within a factor of two for 10, but another order can reverse its sign. r²SCAN has no unique form for spins that can tilt. On 60 random magnets with small cells, in the DFT code but with smearing, older PAW data and coarser k-meshes, the spin–orbit part in its multicollinear form, which we trust less, differed from the projected form's by a median of 21%, and had the other sign for 6. In the projected form, second variation came within 10% of self-consistent runs for 56 of the 58 of those that had both."}, "notes": ["The anisotropy field is 2K/M, the magnetic hardness is √(K/μ₀M²), and the bound on the energy product is for a coercivity as large as that field.", "The anisotropy is for 0 K, and includes the dipolar energy. We haven't tested the orbital moments against measurements.", "The remaining notes are on the crystal's structure and ground state.", "r²SCAN can give a metal moments that are too large, or that the real one lacks, and can choose the wrong order.", "r²SCAN's large moments on Mn made several metals' volumes over 5% too large in our tests."], "structure": {"cell": {"a": 4.328, "b": 5.498, "c": 9.262}, "sites": [["Mn", "2a", 0, 0, 0.004], ["Mn", "2a", 0, 0, 0.5], ["Mn", "2b", 0.5, 0, 0.6792], ["Rh", "2b", 0.5, 0, 0.1762], ["Rh", "4d", 0, 0.2495, 0.7523], ["Rh", "4e", 0.5, 0.2508, 0.4271]], "relaxed_in": "r²SCAN", "starting_structure": "a guess, made by putting other elements into another crystal's structure, and relaxing or resizing it with learned potentials"}, "values": {"anisotropy_constant_MJ_per_m3": 0.27, "anisotropy_energy_meV_per_magnetic_atom": 0.062, "easy_axis": "c", "hard_axis": "b", "direction_is_clear_of_the_k_point_error": true, "anisotropy_field_T": 1.9, "magnetic_hardness_parameter": 1.66, "bound_on_the_energy_product_kJ_per_m3": 24, "spin_magnetisation_T": 0.35, "orbital_moments_μB": {"spins along c": {"Mn1": 0.021, "Mn2": 0.026, "Mn3": 0.024, "Rh1": 0.052, "Rh2": 0.021, "Rh3": 0.012}, "spins along a": {"Mn1": 0.023, "Mn2": 0.02, "Mn3": 0.027, "Rh1": 0.055, "Rh2": 0.012, "Rh3": 0.016}}}, "ground_state": {"method": "r²SCAN", "program": "dft", "energy_above_hull_meV_per_atom": 40, "magnetic_order": "ferrimagnetic"}, "notes_on_the_results": {"notes": ["In the calculated order, spins are opposed in all of the Mn2–Mn3 pairs at 2.73 Å and in all of the Mn1–Mn2 pairs at 2.75 Å. An element's sites are numbered as they come in the structure. The real crystal's pattern can be another.", "Spin–orbit coupling is added to the collinear state by second variation. In r²SCAN the spin moments within atomic spheres are Mn1 3.76, Mn2 −3.78, Mn3 3.74, Rh1 −0.23, Rh2 −0.07 μB.", "The easiest direction is c. Spins along a cost 0.062 meV per magnetic atom more, and along b, the hardest, 0.486. The barrier between the first two is K = 0.269 MJ/m³, to within about 0.102 from the k-points and how they are summed.", "In meV per magnetic atom, the energy along a less that along c is made of +0.047 from spin–orbit coupling in second variation with smearing, +0.003 from removing the smearing and +0.012 from the dipolar fields between the atoms (without a sample's shape). Half the change in each element's spin–orbit energy is Mn −0.013, Rh +0.063. That splits what two elements cause together equally between them, and would add up to the first part if second order were exact.", "Orbital moments are means over a site's atoms, projected on orthogonalised (Löwdin) atomic orbitals, in second variation, and positive where parallel to the atom's spin.", "The dipolar part is summed over the spin density of the run without spin–orbit coupling. It leaves out each atom's field on itself, taking an atom to be all the points that lie nearest to it. With touching spheres as the atoms, it would be +0.013 meV per magnetic atom, in place of +0.012.", "In its projected form, r²SCAN sees the spin density only along the direction that is being tested, so a tilt of the spins away from that direction has no exchange field.", "The finest k-mesh has 11,907 points. The directions' energies are summed on it by tetrahedra, which have no smearing but converge more slowly with the k-mesh. The density, the spin and orbital moments and the elements' shares have a Gaussian smearing of 0.1 eV. The PAW data and the cutoff, of 528 eV, are the defaults of the DFT code."]}, "run_times": {"this_property": ["r²SCAN single point (8 atoms, 441 k-points, spin-polarised): 49 s on 4 vCPUs (Intel Xeon).", "NumPy and SciPy, dipolar sum over the spin density: 4 s on 4 vCPUs (Intel Xeon).", "r²SCAN single point with force-theorem magnetic anisotropy, continued from the converged state, 2 runs (8 atoms, 441 k-points, spin-polarised): 12 min (3,528-point k-mesh for the non-self-consistent bands) and 29 min (11,907-point k-mesh for the non-self-consistent bands) on 4 vCPUs (Intel Xeon).", "Together these used 2.8 vCPU-hours."]}}